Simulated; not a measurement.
{"material": "I4/mmm Rb₂CaH₄(001) on I-42d AgAlTe₂(110)", "family": "junctions of semiconductors and insulators", "design": {"substrate": "AgAlTe2", "film": "Rb2CaH4", "fit": 1}, "method": "One abrupt interface between two stoichiometric slabs in vacuum, at 0 K, with the film strained to the substrate. Indices are on the axes of each space group's standard setting. Each crystal was relaxed beforehand in r²SCAN+rVV10 in VASP. The learned potential PET-MAD ranked its faces and endings, and with D3 chose the arrangement, and but for magnetic metals and some other magnets set the film's thinning and inner displacements and each slab's far face, which DFT holds as they are. r²SCAN+rVV10 in our DFT code (PAW, 480 eV, dipole correction) relaxed up to 6 Å on each side of the interface, and the same atoms of each slab alone, for up to three pairs of endings. The values are those of the pair with the highest work of separation less the cost of its two cuts, which is the potential's less what the bare slabs gain in DFT. Band edges are those of the unstrained bulk crystals in HSE06, plus any spin–orbit shift from r²SCAN in VASP, lined up by the atoms' potentials in each slab's middle, and followed to the interface along any field there.", "check_against_measurements": {"summary": "The valence offsets were compared with published measurements on 103 pairs, whatever face was measured, and the conduction offsets on 40, many of them derived from measured gaps. They were 0.91 and 0.93 eV off (root mean square). Half of the valence offsets were within 0.38 eV, but 19 missed by over 1 eV, and the worst by 3.9 eV. Sorted afterwards, those with a face that is said to be made neutral by a partly filled plane, or with a warning of a field, did no better than predicting no change, and those with a gap of over 6 eV were about 1.2 eV off. The work and the dipole are unchecked. About a fifth of the library was added after this comparison: most of its magnets, ordered alloys and semimetals, every crystal of over 24 atoms, and those with Pr, Nd or a noble gas.", "properties": {"valence offset": {"bar": "missed, with a mean error in a change of 0.92 eV, against a bar of 0.35 and 1.76 for predicting no change", "least_change_taken_as_resolved": "0.95 eV"}, "conduction offset": {"bar": "missed, with a mean error in a change of 0.70 eV, against a bar of 0.35 and 1.42 for predicting no change", "least_change_taken_as_resolved": "0.95 eV"}}}, "known_limit": "Our DFT code often warns that a k-mesh, which is shifted off Γ, lacks the crystal's symmetry. For 107 bulk crystals with that warning, the HSE06 gaps were within 0.1 eV of VASP's. Its effect on the slabs is untested.", "warnings": ["Nothing tests how far the two crystals would react in time, or whether this interface could be grown. Other faces, endings or oxygen contents can give very different values."], "caution": "Some of these results are doubtful; see the notes after them.", "substrate": {"formula": "AgAlTe2", "space_group": "I-42d", "lattice_lengths_A": [6.338, 6.338, 12.03], "face": "(110)", "cells_in_the_ending": 1, "outer_planes_before_relaxing": "AgAlTe₂, AgAlTe₂ at 2.3 Å", "on_the_relaxed_bare_face": "each element's outermost atom lies at a depth of 0.0 Å for Te, 1.2 Å for Al and 1.3 Å for Ag", "hse06_gap_eV": 1.96, "r2scan_rvv10_gap_without_spin_orbit_coupling_eV": 1.71, "spin_orbit_coupling_included": true, "bare_ionisation_energy_eV": 5.51, "bare_electron_affinity_eV": 3.55}, "film": {"formula": "Rb2CaH4", "space_group": "I4/mmm", "lattice_lengths_A": [4.459, 4.459, 14.713], "face": "(001)", "cells_in_the_ending": 1, "outer_planes_before_relaxing": "RbH, CaH₂ at 2.3 Å", "on_the_relaxed_bare_face": "each element's outermost atom lies at a depth of 0.0 Å for H, 0.1 Å for Rb and 2.3 Å for Ca", "note": "The lattice lengths are the unstrained crystal's, and the bare levels the strained film's.", "hse06_gap_eV": 4.43, "r2scan_rvv10_gap_without_spin_orbit_coupling_eV": 3.72, "spin_orbit_coupling_included": true, "bare_ionisation_energy_eV": 4.68, "bare_electron_affinity_eV": 0.25}, "fit": "8 cells of Rb₂CaH₄(001) on 3 of AgAlTe₂(110), with [100] along [1-10], in 161.7 Å² and 276 atoms; the film is strained by +1.2% and +0.5% in the plane and −0.1% along its normal", "values": {"valence_offset_eV": -1.15, "conduction_offset_eV": 1.32, "work_of_separation_J_per_m2": 0.36, "shortest_distance_across_A": 1.62, "interface_dipole_eV": -1.98, "alignment": "straddling (type I), with the lower conduction edge in AgAlTe₂ and the higher valence edge in AgAlTe₂"}, "standard_errors": {}, "definitions": {"valence_offset_eV": "The film's valence edge less the substrate's.", "conduction_offset_eV": "The film's conduction edge less the substrate's.", "work_of_separation_J_per_m2": "The energy to part the interface into two relaxed slabs, with the film still strained.", "shortest_distance_across_A": "The shortest distance between an atom of the substrate and one of the film.", "interface_dipole_eV": "How far joining raises the film's levels against the substrate's, from where a common vacuum level puts them."}, "search": ["the learned potential PET-MAD, with D3's dispersion, relaxed 32 placings, and has a work of separation of 0.39 J/m² for this one", "AgAlTe₂ ends, before relaxing and in one cell of its face, in AgAlTe₂, AgAlTe₂ at 2.3 Å", "Rb₂CaH₄ ends, before relaxing and in one cell of its face, in RbH, CaH₂ at 2.3 Å"], "other_endings": [], "bonding": "shortest distance across 1.62 Å (H–Al, the film's atom first); contacts within 1.17 times their covalent radii and 0.7 Å of both atoms' shortest: H–Al 0.6 per nm² at 1.62 Å, H–Ag 0.6 per nm² at 1.72 Å, Rb–Te 4.9 per nm² at 3.42–3.91 Å", "structure": {"cell_A": [[5.355, 7.187, 0.0], [-17.148, 7.187, 0.0], [0.0, 0.0, 56.0]], "symbols": "Te Ag Al Te Te Ag Al Te Te Ag Al Te Te Ag Al Te Te Ag Al Te Te Ag Al Te Te Ag Al Te Te Ag Al Te Te Ag Al Te Te Ag Al Te Te Ag Al Te Te Ag Al Te Te Ag Al Te Te Ag Al Te Te Ag Al Te Te Ag Al Te Te Ag Al Te Te Ag Al Te Te Ag Al Te Te Ag Al Te Te Ag Al Te Te Ag Al Te Te Ag Al Te Te Ag Al Te Te Ag Al Te Te Ag Al Te Te Ag Al Te H Rb Ca H H Rb H H Rb Ca H H Rb H H Rb Ca H H Rb H H Rb Ca H H Rb H H Rb Ca H H Rb H H Rb Ca H H Rb H H Rb Ca H H Rb H H Rb Ca H H Rb H H Rb Ca H H Rb H H Rb Ca H H Rb H H Rb Ca H H Rb H H Rb Ca H H Rb H H Rb Ca H H Rb H H Rb Ca H H Rb H H Rb Ca H H Rb H H Rb Ca H H Rb H H Rb Ca H H Rb H H Rb Ca H H Rb H H Rb Ca H H Rb H H Rb Ca H H Rb H H Rb Ca H H Rb H H Rb Ca H H Rb H H Rb Ca H H Rb H H Rb Ca H H Rb H", "substrate_atoms": 108, "positions_from_the_learned_potential_A": [[-9.45, 10.03, 7.46], [-9.99, 7.69, 8.73], [-7.5, 10.99, 8.72], [-12.38, 6.29, 8.11], [-5.67, 9.89, 10.2], [-10.3, 10.65, 10.01], [-5.91, 7.27, 10.29], [-10.5, 13.48, 10.43], [-12.14, 6.36, 12.42], [-6.97, 10.78, 12.51], [-9.65, 7.19, 12.51], [-9.57, 9.81, 12.6], [-10.64, 13.4, 14.66], [-5.9, 7.19, 14.75], [-10.72, 10.78, 14.75], [-5.71, 9.96, 14.84], [-9.46, 9.96, 16.9], [-9.65, 7.19, 16.99], [-6.97, 10.78, 16.99], [-12.25, 6.22, 17.08], [-5.82, 9.81, 19.14], [-10.72, 10.78, 19.23], [-5.9, 7.19, 19.23], [-10.53, 13.55, 19.33], [-12.1, 6.34, 21.35], [-6.95, 10.75, 21.52], [-9.6, 7.17, 21.51], [-9.57, 9.79, 21.58], [-10.51, 13.35, 23.6], [-5.94, 6.8, 23.85], [-10.65, 10.71, 23.78], [-5.81, 9.74, 23.85], [-9.5, 9.92, 26.0], [-10.36, 7.57, 27.46], [-6.97, 10.74, 26.02], [-12.31, 6.12, 26.28], [0.2, 2.84, 7.46], [-0.34, 0.5, 8.73], [2.14, 3.8, 8.72], [2.62, 6.29, 8.11], [-13.17, 9.89, 10.2], [-0.66, 3.46, 10.01], [-13.41, 7.27, 10.29], [-0.85, 6.29, 10.43], [2.86, 6.36, 12.42], [2.68, 3.59, 12.51], [0.0, 0.0, 12.51], [0.08, 2.62, 12.6], [-0.99, 6.22, 14.66], [-13.4, 7.19, 14.75], [-1.07, 3.59, 14.75], [-13.21, 9.96, 14.84], [0.19, 2.77, 16.9], [0.0, 0.0, 16.99], [2.68, 3.59, 16.99], [2.76, 6.22, 17.08], [-13.32, 9.81, 19.14], [-1.07, 3.59, 19.23], [-13.4, 7.19, 19.23], [-0.89, 6.36, 19.33], [2.92, 6.33, 21.35], [-14.44, 10.74, 21.54], [-11.73, 14.34, 21.49], [0.08, 2.6, 21.57], [-0.98, 6.24, 23.51], [-13.18, 6.95, 23.82], [-1.2, 3.63, 23.62], [-13.14, 9.81, 23.84], [0.14, 3.0, 25.79], [-0.4, 0.31, 25.29], [2.4, 4.12, 25.16], [2.69, 6.36, 26.27], [-1.94, 10.03, 7.46], [-2.49, 7.69, 8.73], [-5.36, 3.8, 8.72], [-4.88, 6.29, 8.11], [-3.52, 2.7, 10.2], [-8.16, 3.46, 10.01], [1.59, 7.27, 10.29], [-8.35, 6.29, 10.43], [-4.64, 6.36, 12.42], [-4.82, 3.59, 12.51], [-2.15, 7.19, 12.51], [-2.07, 9.81, 12.6], [-8.5, 6.22, 14.66], [1.6, 7.19, 14.75], [-3.22, 10.78, 14.75], [-3.56, 2.77, 14.84], [-1.96, 9.96, 16.9], [-2.15, 7.19, 16.99], [-4.82, 3.59, 16.99], [-4.74, 6.22, 17.08], [-3.67, 2.62, 19.14], [-8.57, 3.59, 19.23], [1.6, 7.19, 19.23], [-8.39, 6.36, 19.33], [-4.65, 6.36, 21.39], [-4.86, 3.58, 21.47], [-2.18, 7.24, 21.42], [-2.13, 9.85, 21.59], [-8.69, 6.24, 23.77], [1.73, 6.9, 23.76], [-3.44, 10.82, 23.69], [-3.63, 2.66, 23.81], [-2.05, 10.24, 25.87], [-2.56, 7.58, 25.28], [-5.25, 4.29, 25.02], [-4.74, 6.37, 26.35], [-6.73, 4.91, 48.54], [-7.2, 8.06, 48.43], [-7.67, 11.21, 46.25], [-5.87, 9.86, 46.24], [-9.01, 9.41, 46.23], [-7.2, 8.06, 44.08], [-7.67, 11.2, 43.96], [-7.2, 8.06, 41.21], [-6.73, 4.92, 41.09], [-7.2, 8.06, 38.91], [-9.01, 9.41, 38.91], [-5.87, 9.86, 38.91], [-7.67, 11.2, 36.73], [-7.2, 8.06, 36.61], [-6.73, 4.92, 33.86], [-7.2, 8.06, 33.74], [-6.74, 4.89, 31.56], [-8.53, 6.32, 31.64], [-5.38, 6.71, 31.57], [-6.85, 7.77, 28.99], [-6.33, 10.04, 27.33], [-4.05, 8.51, 48.54], [-9.88, 4.46, 48.43], [-10.35, 7.62, 46.25], [-8.55, 6.27, 46.24], [-11.69, 5.82, 46.23], [-9.88, 4.47, 44.08], [-10.35, 7.61, 43.96], [-9.88, 4.47, 41.21], [-4.06, 8.51, 41.09], [-9.88, 4.47, 38.91], [-11.69, 5.81, 38.91], [-8.54, 6.26, 38.91], [-10.35, 7.61, 36.73], [-9.88, 4.47, 36.61], [-4.06, 8.51, 33.86], [-9.88, 4.47, 33.74], [-4.03, 8.51, 31.53], [-5.95, 9.85, 31.39], [-2.78, 10.34, 31.69], [-9.51, 4.19, 28.82], [-9.82, 7.7, 29.12], [-10.34, 7.61, 48.54], [-10.82, 10.75, 48.43], [-11.29, 13.9, 46.25], [-9.49, 12.55, 46.24], [-12.63, 12.11, 46.23], [-10.82, 10.76, 44.08], [-11.29, 13.9, 43.96], [-10.82, 10.76, 41.21], [-10.35, 7.61, 41.09], [-10.82, 10.76, 38.91], [-12.63, 12.1, 38.91], [-9.48, 12.55, 38.91], [-11.29, 13.9, 36.73], [-10.82, 10.76, 36.61], [-10.35, 7.61, 33.86], [-10.82, 10.76, 33.74], [-10.31, 7.62, 31.46], [-12.16, 8.94, 31.47], [-9.07, 9.5, 31.53], [-11.24, 10.99, 29.1], [-11.34, 13.94, 29.36], [-7.67, 11.2, 48.54], [-13.5, 7.16, 48.43], [-13.97, 10.31, 46.25], [-12.16, 8.96, 46.24], [-15.31, 8.51, 46.23], [-13.5, 7.16, 44.08], [-13.97, 10.31, 43.96], [-13.5, 7.16, 41.21], [-7.67, 11.2, 41.09], [-13.5, 7.16, 38.91], [-15.31, 8.51, 38.91], [-12.16, 8.96, 38.91], [-13.97, 10.31, 36.73], [-13.5, 7.16, 36.61], [-7.67, 11.2, 33.86], [-13.5, 7.16, 33.74], [-7.68, 11.21, 31.65], [-9.45, 12.55, 31.44], [-11.74, 5.84, 31.36], [-13.84, 7.42, 29.25], [-14.05, 10.32, 29.36], [-13.96, 10.3, 48.54], [2.71, 6.26, 48.43], [-3.12, 2.22, 46.25], [-1.31, 0.88, 46.24], [0.9, 7.62, 46.23], [2.71, 6.26, 44.08], [-3.12, 2.22, 43.96], [2.71, 6.26, 41.21], [-13.97, 10.31, 41.09], [2.71, 6.26, 38.91], [0.9, 7.61, 38.91], [-1.31, 0.87, 38.91], [-3.12, 2.22, 36.73], [2.71, 6.26, 36.61], [-13.97, 10.31, 33.86], [2.71, 6.26, 33.74], [-13.99, 10.31, 31.6], [1.37, 4.47, 31.69], [-12.62, 12.08, 31.63], [2.64, 6.29, 29.65], [-3.11, 2.2, 29.37], [-11.28, 13.9, 48.54], [0.03, 2.67, 48.43], [-0.44, 5.82, 46.25], [1.37, 4.47, 46.24], [-1.78, 4.02, 46.23], [0.03, 2.67, 44.08], [-0.44, 5.81, 43.96], [0.03, 2.67, 41.21], [-11.29, 13.9, 41.09], [0.03, 2.67, 38.91], [-1.78, 4.02, 38.91], [1.37, 4.47, 38.91], [-0.44, 5.81, 36.73], [0.03, 2.67, 36.61], [-11.29, 13.9, 33.86], [0.03, 2.67, 33.74], [-11.31, 13.91, 31.59], [-1.32, 0.86, 31.69], [-15.3, 8.5, 31.66], [-0.09, 2.73, 29.39], [-0.45, 5.81, 29.39], [-0.43, 5.81, 48.54], [-0.91, 8.95, 48.43], [-6.73, 4.92, 46.25], [-4.93, 3.57, 46.24], [-2.72, 10.31, 46.23], [-0.91, 8.96, 44.08], [-6.73, 4.92, 43.96], [-0.91, 8.96, 41.21], [-0.44, 5.81, 41.09], [-0.91, 8.96, 38.91], [-2.72, 10.31, 38.91], [-4.93, 3.57, 38.91], [-6.73, 4.92, 36.73], [-0.91, 8.96, 36.61], [-0.44, 5.81, 33.86], [-0.91, 8.96, 33.74], [-0.46, 5.82, 31.62], [-2.26, 7.14, 31.69], [0.92, 7.59, 31.68], [-0.75, 8.79, 29.11], [-6.73, 4.82, 29.33], [-3.11, 2.22, 48.54], [-3.59, 5.36, 48.43], [-4.06, 8.51, 46.25], [-2.25, 7.16, 46.24], [-5.39, 6.72, 46.23], [-3.59, 5.36, 44.08], [-4.06, 8.51, 43.96], [-3.59, 5.36, 41.21], [-3.12, 2.22, 41.09], [-3.59, 5.36, 38.91], [-5.4, 6.71, 38.91], [-2.25, 7.16, 38.91], [-4.06, 8.51, 36.73], [-3.59, 5.36, 36.61], [-3.12, 2.22, 33.86], [-3.59, 5.36, 33.74], [-3.14, 2.22, 31.61], [-4.92, 3.58, 31.68], [-1.75, 3.99, 31.66], [-3.48, 5.28, 29.46], [-3.9, 8.47, 29.3]], "relaxed_positions_A": [[-9.45, 10.03, 7.46], [-9.99, 7.69, 8.73], [-7.5, 10.99, 8.72], [-12.38, 6.29, 8.11], [-5.67, 9.89, 10.2], [-10.3, 10.65, 10.01], [-5.91, 7.27, 10.29], [-10.5, 13.48, 10.43], [-12.14, 6.36, 12.42], [-6.97, 10.78, 12.51], [-9.65, 7.19, 12.51], [-9.57, 9.81, 12.6], [-10.64, 13.4, 14.66], [-5.9, 7.19, 14.75], [-10.72, 10.78, 14.75], [-5.71, 9.96, 14.84], [-9.46, 9.96, 16.9], [-9.65, 7.19, 16.99], [-6.97, 10.78, 16.99], [-12.25, 6.22, 17.08], [-5.82, 9.81, 19.14], [-10.72, 10.78, 19.23], [-5.9, 7.19, 19.23], [-10.53, 13.55, 19.33], [-12.09, 6.34, 21.36], [-6.95, 10.76, 21.53], [-9.6, 7.17, 21.52], [-9.57, 9.8, 21.57], [-10.51, 13.36, 23.6], [-5.93, 6.85, 23.87], [-10.65, 10.72, 23.79], [-5.81, 9.76, 23.84], [-9.51, 9.89, 25.98], [-10.38, 7.56, 27.52], [-6.99, 10.75, 26.04], [-12.31, 6.13, 26.28], [0.2, 2.84, 7.46], [-0.34, 0.5, 8.73], [2.14, 3.8, 8.72], [2.62, 6.29, 8.11], [-13.17, 9.89, 10.2], [-0.66, 3.46, 10.01], [-13.41, 7.27, 10.29], [-0.85, 6.29, 10.43], [2.86, 6.36, 12.42], [2.68, 3.59, 12.51], [0.0, 0.0, 12.51], [0.08, 2.62, 12.6], [-0.99, 6.22, 14.66], [-13.4, 7.19, 14.75], [-1.07, 3.59, 14.75], [-13.21, 9.96, 14.84], [0.19, 2.77, 16.9], [0.0, 0.0, 16.99], [2.68, 3.59, 16.99], [2.76, 6.22, 17.08], [-13.32, 9.81, 19.14], [-1.07, 3.59, 19.23], [-13.4, 7.19, 19.23], [-0.89, 6.36, 19.33], [2.92, 6.33, 21.36], [-14.44, 10.73, 21.54], [-11.73, 14.35, 21.5], [0.08, 2.61, 21.56], [-0.97, 6.25, 23.53], [-13.16, 6.95, 23.83], [-1.17, 3.63, 23.64], [-13.14, 9.82, 23.84], [0.14, 2.96, 25.81], [-0.39, 0.27, 25.31], [2.41, 4.09, 25.21], [2.67, 6.36, 26.24], [-1.94, 10.03, 7.46], [-2.49, 7.69, 8.73], [-5.36, 3.8, 8.72], [-4.88, 6.29, 8.11], [-3.52, 2.7, 10.2], [-8.16, 3.46, 10.01], [1.59, 7.27, 10.29], [-8.35, 6.29, 10.43], [-4.64, 6.36, 12.42], [-4.82, 3.59, 12.51], [-2.15, 7.19, 12.51], [-2.07, 9.81, 12.6], [-8.5, 6.22, 14.66], [1.6, 7.19, 14.75], [-3.22, 10.78, 14.75], [-3.56, 2.77, 14.84], [-1.96, 9.96, 16.9], [-2.15, 7.19, 16.99], [-4.82, 3.59, 16.99], [-4.74, 6.22, 17.08], [-3.67, 2.62, 19.14], [-8.57, 3.59, 19.23], [1.6, 7.19, 19.23], [-8.39, 6.36, 19.33], [-4.65, 6.36, 21.4], [-4.86, 3.58, 21.47], [-2.17, 7.24, 21.43], [-2.13, 9.85, 21.59], [-8.66, 6.24, 23.77], [1.73, 6.98, 23.75], [-3.42, 10.81, 23.7], [-3.62, 2.7, 23.81], [-2.05, 10.21, 25.88], [-2.58, 7.57, 25.28], [-5.25, 4.27, 25.09], [-4.77, 6.39, 26.34], [-6.73, 4.91, 48.56], [-7.2, 8.05, 48.45], [-7.67, 11.21, 46.27], [-5.87, 9.86, 46.25], [-9.01, 9.41, 46.25], [-7.2, 8.06, 44.1], [-7.67, 11.2, 43.98], [-7.2, 8.06, 41.23], [-6.73, 4.91, 41.1], [-7.2, 8.06, 38.93], [-9.01, 9.41, 38.93], [-5.87, 9.85, 38.93], [-7.67, 11.2, 36.75], [-7.2, 8.06, 36.63], [-6.73, 4.91, 33.88], [-7.2, 8.06, 33.75], [-6.73, 4.89, 31.59], [-8.53, 6.29, 31.58], [-5.4, 6.71, 31.57], [-6.86, 7.76, 29.08], [-6.33, 10.02, 27.33], [-4.05, 8.51, 48.56], [-9.88, 4.46, 48.45], [-10.35, 7.61, 46.27], [-8.55, 6.26, 46.25], [-11.69, 5.82, 46.25], [-9.88, 4.46, 44.1], [-10.35, 7.61, 43.98], [-9.88, 4.46, 41.23], [-4.06, 8.51, 41.1], [-9.88, 4.46, 38.93], [-11.69, 5.81, 38.93], [-8.54, 6.26, 38.93], [-10.35, 7.61, 36.75], [-9.88, 4.46, 36.63], [-4.06, 8.51, 33.88], [-9.88, 4.46, 33.75], [-4.04, 8.5, 31.56], [-5.92, 9.86, 31.36], [-2.78, 10.34, 31.64], [-9.52, 4.21, 28.95], [-9.82, 7.73, 29.14], [-10.34, 7.61, 48.56], [-10.82, 10.75, 48.45], [-11.29, 13.9, 46.27], [-9.49, 12.55, 46.25], [-12.63, 12.11, 46.25], [-10.82, 10.75, 44.1], [-11.29, 13.9, 43.98], [-10.82, 10.75, 41.23], [-10.35, 7.61, 41.1], [-10.82, 10.75, 38.93], [-12.63, 12.1, 38.93], [-9.48, 12.55, 38.93], [-11.29, 13.9, 36.75], [-10.82, 10.75, 36.63], [-10.35, 7.61, 33.88], [-10.82, 10.75, 33.75], [-10.31, 7.62, 31.49], [-12.15, 8.94, 31.44], [-9.05, 9.49, 31.48], [-11.22, 11.01, 29.11], [-11.36, 13.95, 29.35], [-7.67, 11.2, 48.56], [-13.5, 7.15, 48.45], [-13.97, 10.31, 46.27], [-12.16, 8.96, 46.25], [-15.31, 8.51, 46.25], [-13.5, 7.16, 44.1], [-13.97, 10.3, 43.98], [-13.5, 7.16, 41.23], [-7.67, 11.2, 41.1], [-13.5, 7.16, 38.93], [-15.31, 8.51, 38.93], [-12.16, 8.96, 38.93], [-13.97, 10.3, 36.75], [-13.5, 7.16, 36.63], [-7.67, 11.2, 33.88], [-13.5, 7.16, 33.75], [-7.67, 11.21, 31.66], [-9.44, 12.55, 31.41], [-11.73, 5.83, 31.32], [-13.85, 7.43, 29.26], [-14.06, 10.34, 29.33], [-13.96, 10.3, 48.56], [2.71, 6.26, 48.45], [-3.11, 2.22, 46.27], [-1.31, 0.87, 46.25], [0.9, 7.61, 46.25], [2.71, 6.26, 44.1], [-3.12, 2.22, 43.98], [2.71, 6.26, 41.23], [-13.97, 10.3, 41.1], [2.71, 6.26, 38.93], [0.9, 7.61, 38.93], [-1.31, 0.87, 38.93], [-3.12, 2.22, 36.75], [2.71, 6.26, 36.63], [-13.97, 10.3, 33.88], [2.71, 6.26, 33.75], [-13.99, 10.31, 31.61], [1.37, 4.47, 31.67], [-12.62, 12.09, 31.61], [2.63, 6.29, 29.66], [-3.12, 2.2, 29.37], [-11.28, 13.9, 48.56], [0.03, 2.66, 48.45], [-0.44, 5.82, 46.27], [1.37, 4.47, 46.25], [-1.78, 4.02, 46.25], [0.03, 2.67, 44.1], [-0.44, 5.81, 43.98], [0.03, 2.67, 41.23], [-11.29, 13.9, 41.1], [0.03, 2.67, 38.93], [-1.78, 4.01, 38.93], [1.37, 4.46, 38.93], [-0.44, 5.81, 36.75], [0.03, 2.67, 36.63], [-11.29, 13.9, 33.88], [0.03, 2.67, 33.75], [-11.31, 13.91, 31.6], [-1.32, 0.86, 31.67], [-15.3, 8.49, 31.64], [-0.09, 2.73, 29.43], [-0.45, 5.81, 29.4], [-0.43, 5.81, 48.56], [-0.91, 8.95, 48.45], [-6.73, 4.92, 46.27], [-4.93, 3.57, 46.25], [-2.72, 10.31, 46.25], [-0.91, 8.96, 44.1], [-6.73, 4.91, 43.98], [-0.91, 8.96, 41.23], [-0.44, 5.81, 41.1], [-0.91, 8.96, 38.93], [-2.72, 10.3, 38.93], [-4.93, 3.57, 38.93], [-6.73, 4.91, 36.75], [-0.91, 8.96, 36.63], [-0.44, 5.81, 33.88], [-0.91, 8.96, 33.75], [-0.46, 5.82, 31.64], [-2.26, 7.15, 31.66], [0.91, 7.59, 31.66], [-0.78, 8.81, 29.2], [-6.7, 4.82, 29.35], [-3.11, 2.22, 48.56], [-3.59, 5.36, 48.45], [-4.05, 8.51, 46.27], [-2.25, 7.16, 46.25], [-5.39, 6.72, 46.25], [-3.59, 5.36, 44.1], [-4.06, 8.51, 43.98], [-3.59, 5.36, 41.23], [-3.12, 2.22, 41.1], [-3.59, 5.36, 38.93], [-5.4, 6.71, 38.93], [-2.25, 7.16, 38.93], [-4.06, 8.51, 36.75], [-3.59, 5.36, 36.63], [-3.12, 2.22, 33.88], [-3.59, 5.36, 33.75], [-3.14, 2.22, 31.63], [-4.92, 3.57, 31.66], [-1.77, 4.0, 31.64], [-3.48, 5.27, 29.48], [-3.91, 8.45, 29.31]], "largest_force_eV_per_A": 0.066}, "notes_on_the_results": {"warnings": ["The joined cell has rearranged, moving an atom of Ag in AgAlTe₂ by 1.8 Å and an atom of H in Rb₂CaH₄ by 2.6 Å, and another search could end elsewhere.", "The crystals have begun to react or mix, and the values include that. These atoms have lost at least half of their shortest bonds to their own crystal, and are bonded to the other: 1 H of Rb₂CaH₄ (from Ca to Al)."]}, "run_times": ["structure search with the learned potential PET-MAD and D3 (276 atoms): 637 s on 16 vCPUs (AMD EPYC).", "r²SCAN+rVV10 potentials and edges of a bulk crystal in our DFT code, 2 runs (7 to 8 atoms): 5 to 9 s each on 16 vCPUs (AMD EPYC).", "HSE06 band edges of a bulk crystal in our DFT code, 2 runs (7 to 8 atoms): 9 to 17 s each on 16 vCPUs (AMD EPYC, Intel Xeon).", "r²SCAN+rVV10 relaxation of a slab in our DFT code, 3 runs (108 to 276 atoms): 40 to 836 s each on 16 vCPUs (AMD EPYC).", "r²SCAN+rVV10 single point of a slab in our DFT code (276 atoms): 456 s on 60 vCPUs (Intel Xeon).", "r²SCAN+rVV10 single point of a slab in our DFT code, 2 runs (108 to 168 atoms): 68 to 145 s each on 16 vCPUs (AMD EPYC)."]}